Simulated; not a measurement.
{"formula": "LiCm(CO3)2", "space_group": "C2/c", "property": "orbital make-up of the electronic states", "method": {"name": "r²SCAN, with Löwdin's projections of the states", "program": "our DFT code", "known_error": "In our tests on 61 crystals, our DFT code and VASP agreed within 0.05 eV on a centre and 1 point on a share nine times in ten, but another choice of orbitals often changes a share by 10 to 60% of itself, and typically moves a centre by 0.1 eV, or by 0.3 for an early metal's d and 0.7 for a metal's p."}, "notes": ["Our DFT code projects the states on free atoms' orbitals, made orthogonal by Löwdin's method, and our own script averages over energy, so counts and shares are approximate.", "A shell's centre is the mean energy of the middle 80% of its filled states, over all its element's atoms, and its marks are the means around their 10% and 90% points. Its count includes its share of the bonds, so a formally empty shell has one too.", "What a shell has below the lowest energy that is counted, as in the 2s bands of N, O and F, is left out, so its count can be short.", "Energies are from the valence-band top, and states are counted down to −12 eV. A shell may have gaps between its marks, so its centre is a mean and needn't be a level. Weight in a distant band can pull a mark far out, and the centre too.", "In reality the 5f states of Cm are much changed by spin–orbit coupling and by correlation, which are left out, so their figures are only a rough guide.", "The shares of the highest filled and the lowest empty state are means over any states that are degenerate with them. Those within 0.3 eV can differ, since a flatter band nearby can outweigh that state.", "The rest of the states lies in shells that aren't named, such as most elements' outer s, or in no orbital, as between the atoms. Most metals' empty p shells aren't projected on, so their neighbours' counts and shares take in part of that weight.", "The d shell of Cm is wide enough to take in part of the neighbours' states, so its weight in the filled states can be too high.", "The remaining notes are on the crystal's structure and ground state.", "Nearly all the compounds of Cm from which the hull is built are copies of like elements' compounds, so a missing competing phase is likelier than usual.", "The gap in r²SCAN is typically 20 to 30% too narrow, by our tests.", "With spin–orbit coupling a gap in r²SCAN is usually too narrow, so it needn't be nearer the real one than the gap without.", "r²SCAN can choose the wrong magnetic order, or give one to a crystal that really has none."], "caution": "The crystal's structure or ground state is in some doubt; see the notes after the results.", "structure": {"cell": {"a": 9.976, "b": 7.76, "c": 6.783, "beta": 124.57}, "sites": [["Li", "4e", 0, 0.2455, 0.25], ["Cm", "4e", 0, 0.8042, 0.25], ["C", "8f", 0.2304, 0.4459, 0.6292], ["O", "8f", 0.1201, 0.3326, 0.5598], ["O", "8f", 0.1204, 0.0814, 0.1924], ["O", "8f", 0.2017, 0.4092, 0.022]], "relaxed_in": "r²SCAN", "starting_structure": "a guess, made by putting other elements into another crystal's structure, with its cell estimated from like compounds, by learned potentials and a fit to DFT's volumes"}, "values": {"filled_shells": {"Cm 6d": {"electrons_per_atom": 1.1, "centre_eV": -4.53, "lower_mark_eV": -8.2, "upper_mark_eV": -1.4}, "Cm 5f": {"electrons_per_atom": 7.1, "centre_eV": -1.11, "lower_mark_eV": -2.1, "upper_mark_eV": -0.6}, "C 2p": {"electrons_per_atom": 1.4, "centre_eV": -6.48, "lower_mark_eV": -7.2, "upper_mark_eV": -5.6}, "O 2p": {"electrons_per_atom": 4.7, "centre_eV": -3.64, "lower_mark_eV": -7.6, "upper_mark_eV": -1.1}}, "shares_within_0.3_eV_of_the_valence_band_top_percent": {"O 2p": 58, "Cm 5f": 39, "Cm 6d": 2, "the rest": 1}, "shares_within_0.3_eV_of_the_conduction_band_bottom_percent": {"Cm 5f": 96, "C 2p": 1, "O 2p": 1, "Cm 6d": 1, "the rest": 1}, "shares_of_the_highest_filled_state_percent": {"O 2p": 68, "Cm 5f": 31, "the rest": 1}, "shares_of_the_lowest_empty_state_percent": {"Cm 5f": 89, "C 2p": 7, "O 2p": 2, "Cm 6d": 1, "the rest": 1}, "other_spins_edge_below_the_valence_band_top_eV": 0.61, "other_spins_edge_above_the_conduction_band_bottom_eV": 1.09, "top_and_bottom_have_opposite_spins": true}, "ground_state": {"method": "r²SCAN", "program": "our DFT code", "energy_above_hull_meV_per_atom": 0, "magnetic_order": "ferromagnetic", "kind_of_order_is_decided_in_this_method": false}, "notes_on_the_results": {"notes": ["The remaining notes are on the crystal's structure and ground state.", "The magnetic order is undecided, since the lowest states are too close to rank with confidence.", "The gap depends on the order: in r²SCAN and on the same k-points, another state, with opposed spins and no net moment, has a gap that is 0.21 eV wider."]}, "run_times": {"this_property": ["Our DFT code, r²SCAN single point with density of states (20 atoms, 5×5×5 k-mesh, 10×10×10 k-mesh for the density of states, spin-polarised): 3.1 min on 16 vCPUs (Intel Xeon)."]}}